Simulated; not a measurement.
{"material": "Pnma Ni₂Si(001) on Cmc2₁ BaZnF₄(010)", "family": "metals on semiconductors and insulators", "design": {"substrate": "BaZnF4", "film": "Ni2Si", "fit": 1}, "method": "One abrupt interface between two stoichiometric slabs in vacuum, at 0 K, with the film strained to the substrate. Indices are on the axes of each space group's standard setting. Each crystal was relaxed beforehand in r²SCAN+rVV10 in VASP. The learned potential PET-MAD ranked its faces and endings, and with D3 chose the arrangement, and but for magnetic metals and some other magnets set the film's thinning and inner displacements and each slab's far face, which DFT holds as they are. r²SCAN+rVV10 in our DFT code (PAW, 480 eV, dipole correction) relaxed up to 6 Å on each side of the interface, and the same atoms of each slab alone, for up to three pairs of endings. The values are those of the pair with the highest work of separation less the cost of its two cuts, which is the potential's less what the bare slabs gain in DFT. Band edges are those of the unstrained bulk crystals in HSE06, plus any spin–orbit shift from r²SCAN in VASP, lined up by the atoms' potentials in each slab's middle, and followed to the interface along any field there.", "check_against_measurements": {"summary": "The barriers were compared with published measurements on 249 pairs, whatever face was measured and with a pair's two barriers related by its measured gap, and were 0.45 eV off for electrons and 0.53 for holes (root mean square), with the largest misses on wide gaps. Their differences between two substrates under one metal beat predicting none, though for electrons only narrowly without the gaps of over 5 eV, but those between two metals on one substrate didn't: they were 0.44 eV off against 0.38, though 70% of those measured at 0.2 eV or more had the right sign. The works were compared with those of 62 pairs, mostly from liquid drops on ceramics or glass and then raised by 28% (the median by which the solid metals' calculated surface energies exceed their liquids' measured surface tensions), and were 0.76 J/m² too high on average, most of all on nitrides, SiC and diamond, and their differences were worse than predicting none (1.04 against 0.54 J/m²). The dipole is unchecked. Where two metals' barriers were calculated to differ by 0.65 eV or more, the measured difference was typically a third of that, so a ranking of metals is the calculation's, and may not hold in real contacts. The 25 electron barriers that were calculated at 0.6 eV or less, with 1.5 eV or more for holes, were 0.5 eV too low on average. About a fifth of the library was added after this comparison: most of its magnets, ordered alloys and semimetals, every crystal of over 24 atoms, and those with Pr, Nd or a noble gas. Eleven electron barriers with those metals, seven of them Cr's, were then 0.77 eV off, or 0.43 without Cr on BN, which was 2.2 eV too low. Three more were stopped unfinished.", "properties": {"electron barrier": {"bar": "missed, with an error in a change of substrate of 0.63 eV, against a bar of 0.40 and 1.31 for predicting no change", "least_change_taken_as_resolved": "0.65 eV"}, "hole barrier": {"bar": "missed, with an error in a change of substrate of 0.80 eV, against a bar of 0.40 and 1.71 for predicting no change", "least_change_taken_as_resolved": "0.8 eV"}}, "failed": {"a barrier's change between two metals on one substrate": "an error of 0.44 eV, against a bar of 0.40 and 0.38 for predicting no change", "work of separation": "an error in a change of 1.04 J/m², against a bar of 0.45 and 0.54 for predicting no change"}}, "known_limit": "Against measurements of liquid metals on crystals with a gap, this method's works of separation did worse than predicting no change. They are those of ideal, clean faces, and can be many times the measured ones, above all on diamond, SiC and nitrides. Our DFT code often warns that a k-mesh, which is shifted off Γ, lacks the crystal's symmetry. For 107 bulk crystals with that warning, the HSE06 gaps were within 0.1 eV of VASP's. Its effect on the slabs is untested.", "warnings": ["Nothing tests how far the two crystals would react in time, or whether this interface could be grown. Other faces, endings or oxygen contents can give very different values."], "substrate": {"formula": "BaZnF4", "space_group": "Cmc2_1", "lattice_lengths_A": [4.213, 14.326, 5.765], "face": "(010)", "cells_in_the_ending": 1, "outer_planes_before_relaxing": "F, F at 0.4 Å, Ba at 0.8 Å, ZnF at 1.7 Å", "on_the_relaxed_bare_face": "each element's outermost atom lies at a depth of 0.0 Å for F, 0.9 Å for Ba and 1.4 Å for Zn", "hse06_gap_eV": 7.17, "r2scan_rvv10_gap_without_spin_orbit_coupling_eV": 5.39, "spin_orbit_coupling_included": true, "bare_ionisation_energy_eV": 9.12, "bare_electron_affinity_eV": 1.95}, "film": {"formula": "Ni2Si", "space_group": "Pnma", "lattice_lengths_A": [4.913, 3.698, 6.996], "face": "(001)", "cells_in_the_ending": 1, "outer_planes_before_relaxing": "Ni, Si at 0.6 Å, Ni at 1.0 Å, Ni at 1.9 Å", "on_the_relaxed_bare_face": "each element's outermost atom lies at a depth of 0.0 Å for Ni and 0.3 Å for Si", "note": "The lattice lengths are the unstrained crystal's, and the bare levels the strained film's.", "bare_work_function_eV": 4.87}, "fit": "4 cells of Ni₂Si(001) on 3 of BaZnF₄(010), with [010] along [10-1], in 72.9 Å² and 204 atoms; the film is strained by +4.2% and −3.8% in the plane and +0.5% along its normal", "values": {"electron_barrier_eV": 1.55, "hole_barrier_eV": 5.61, "work_of_separation_J_per_m2": 0.56, "shortest_distance_across_A": 1.92, "interface_dipole_eV": 1.36}, "standard_errors": {}, "definitions": {"electron_barrier_eV": "The substrate's conduction edge less the Fermi level.", "hole_barrier_eV": "The Fermi level less the substrate's valence edge.", "work_of_separation_J_per_m2": "The energy to part the interface into two relaxed slabs, with the film still strained.", "shortest_distance_across_A": "The shortest distance between an atom of the substrate and one of the film.", "interface_dipole_eV": "How far joining raises the film's levels against the substrate's, from where a common vacuum level puts them."}, "search": ["the learned potential PET-MAD, with D3's dispersion, relaxed 48 placings of 3 pairs of endings, and has a work of separation of 0.81 J/m² for this one", "BaZnF₄ ends, before relaxing and in one cell of its face, in F, F at 0.4 Å, Ba at 0.8 Å, ZnF at 1.7 Å", "Ni₂Si ends, before relaxing and in one cell of its face, in Ni, Si at 0.6 Å, Ni at 1.0 Å, Ni at 1.9 Å"], "other_endings": ["in the same DFT with Ni₂Si ending in Si, Ni at 0.4 Å, Ni at 1.2 Å, Si at 1.6 Å, which ranks 0.14 J/m² behind: electron barrier 1.76 eV, hole barrier 5.40 eV, dipole +1.25 eV and work of separation 0.51 J/m², with a bare work function of 4.97 eV for Ni₂Si and Si–F nearest across (its joined cell's furthest atom, of F, moved 0.53 Å)", "in the same DFT with Ni₂Si ending in Ni, Si at 0.4 Å, Ni at 1.0 Å, Ni at 1.6 Å, which ranks 0.15 J/m² behind: electron barrier 1.39 eV, hole barrier 5.78 eV, dipole +1.16 eV and work of separation 0.48 J/m², with a bare work function of 4.50 eV for Ni₂Si and Si–F nearest across (its joined cell's furthest atom, of F, moved 0.58 Å)"], "bonding": "shortest distance across 1.92 Å (Si–F, the film's atom first); contacts within 1.17 times their covalent radii and 0.7 Å of both atoms' shortest: Si–F 1.4 per nm² at 1.92 Å, Ni–F 2.7 per nm² at 2.05–2.11 Å, Si–Ba 4.1 per nm² at 3.40–3.65 Å, Ni–Ba 2.7 per nm² at 3.57–3.61 Å", "structure": {"cell_A": [[4.213, 5.765, 0.0], [-8.426, 5.765, 0.0], [0.0, 0.0, 48.0]], "symbols": "F F Ba Zn F F F F Zn Ba F F F F Ba Zn F F F F Zn Ba F F F F Ba Zn F F F F Zn Ba F F F F Ba Zn F F F F Zn Ba F F F F Ba Zn F F F F Zn Ba F F F F Ba Zn F F F F Zn Ba F F F F Ba Zn F F F F Zn Ba F F F F Ba Zn F F F F Zn Ba F F F F Ba Zn F F F F Zn Ba F F Ni Si Ni Ni Si Ni Ni Si Ni Ni Si Ni Ni Si Ni Ni Si Ni Ni Si Ni Ni Si Ni Ni Si Ni Ni Si Ni Ni Si Ni Ni Si Ni Ni Si Ni Ni Si Ni Ni Si Ni Ni Si Ni Ni Si Ni Ni Si Ni Ni Si Ni Ni Si Ni Ni Si Ni Ni Si Ni Ni Si Ni Ni Si Ni Ni Si Ni Ni Si Ni Ni Si Ni Ni Si Ni Ni Si Ni Ni Si Ni Ni Si Ni Ni Si Ni", "substrate_atoms": 108, "positions_from_the_learned_potential_A": [[-6.32, 4.34, 6.58], [-2.11, 7.29, 7.01], [-4.22, 2.94, 7.52], [-6.32, 5.64, 8.02], [-4.21, 5.59, 8.28], [-2.11, 9.59, 9.11], [-2.11, 6.63, 9.77], [0.0, 8.41, 10.51], [-2.11, 8.44, 10.7], [-4.21, 5.75, 11.48], [-2.11, 10.0, 11.87], [-2.11, 7.24, 12.28], [-4.21, 10.12, 13.71], [-0.0, 7.12, 14.11], [-2.11, 8.64, 14.5], [-4.21, 5.56, 15.29], [-6.32, 5.52, 15.46], [-4.21, 3.7, 16.17], [-4.21, 6.58, 16.97], [-2.11, 8.4, 17.68], [-4.21, 8.44, 17.86], [-6.32, 5.75, 18.65], [-4.21, 4.24, 19.04], [-0.0, 7.24, 19.44], [-6.32, 4.36, 20.87], [-2.11, 7.12, 21.27], [-4.21, 2.91, 21.55], [-6.37, 5.57, 22.43], [-4.2, 5.57, 22.64], [-1.99, 9.56, 23.43], [-2.05, 6.52, 24.19], [-4.14, 8.17, 24.65], [-2.16, 8.36, 25.0], [0.02, 0.15, 25.96], [-2.33, 9.88, 26.23], [-2.14, 7.1, 26.74], [2.1, 4.34, 6.58], [-6.32, 7.29, 7.01], [-4.22, 8.71, 7.52], [2.11, 5.64, 8.02], [-4.21, 11.36, 8.28], [2.11, 3.82, 9.11], [-6.32, 6.63, 9.77], [-4.21, 8.41, 10.51], [-6.32, 8.44, 10.7], [-4.21, 11.52, 11.48], [2.11, 4.24, 11.87], [-6.32, 7.24, 12.28], [0.0, 4.36, 13.71], [-4.21, 7.12, 14.11], [-6.32, 8.64, 14.5], [-4.21, 11.32, 15.29], [2.11, 5.52, 15.46], [-4.21, 9.46, 16.17], [0.0, 0.81, 16.97], [-6.32, 8.4, 17.68], [0.0, 2.67, 17.86], [2.11, 5.75, 18.65], [-4.21, 10.0, 19.04], [-4.21, 7.24, 19.44], [2.11, 4.36, 20.87], [-6.32, 7.12, 21.27], [-4.22, 8.65, 21.59], [2.13, 5.56, 22.44], [-4.22, 11.25, 22.6], [2.05, 3.7, 23.37], [-6.43, 6.6, 24.15], [0.02, 2.7, 25.12], [-6.16, 8.42, 25.04], [0.05, 5.51, 25.62], [2.29, 4.28, 26.07], [-5.88, 7.2, 26.6], [-2.11, 4.34, 6.58], [-2.11, 1.53, 7.01], [-0.0, 2.94, 7.52], [-2.11, 5.64, 8.02], [0.0, 5.59, 8.28], [-2.11, 3.82, 9.11], [2.11, 6.63, 9.77], [0.0, 2.65, 10.51], [-2.11, 2.68, 10.7], [-0.0, 5.75, 11.48], [-2.11, 4.24, 11.87], [-2.11, 1.48, 12.28], [-4.21, 4.36, 13.71], [-0.0, 1.35, 14.11], [-2.11, 2.87, 14.5], [-0.0, 5.56, 15.29], [-2.11, 5.52, 15.46], [-0.0, 3.7, 16.17], [0.0, 6.58, 16.97], [-2.11, 2.64, 17.68], [0.0, 8.44, 17.86], [-2.11, 5.75, 18.65], [-0.0, 4.24, 19.04], [-0.0, 1.48, 19.44], [-2.11, 4.36, 20.87], [2.11, 7.12, 21.27], [0.0, 2.89, 21.57], [-2.08, 5.57, 22.42], [0.0, 5.51, 22.67], [-2.16, 3.77, 23.45], [2.17, 6.66, 24.1], [-0.09, 8.39, 25.01], [-2.13, 2.66, 25.09], [-4.26, 5.42, 25.43], [-2.12, 4.23, 26.25], [1.87, 7.14, 26.57], [-2.78, 5.49, 41.42], [-4.9, 9.07, 41.07], [-3.0, 7.8, 40.67], [-5.4, 7.25, 39.82], [-3.56, 6.01, 39.4], [-5.59, 9.54, 38.76], [-3.49, 8.11, 38.15], [-5.64, 7.44, 37.54], [-3.32, 5.83, 37.15], [-5.1, 9.24, 36.28], [-2.79, 7.65, 35.93], [-4.92, 6.96, 35.29], [-2.81, 5.52, 34.65], [-4.89, 9.09, 34.01], [-2.99, 7.8, 33.69], [-5.45, 7.28, 32.77], [-3.54, 6.01, 32.39], [-5.58, 9.56, 31.8], [-3.48, 8.12, 31.28], [-5.51, 7.44, 30.48], [-3.35, 5.99, 30.03], [-5.17, 9.31, 29.22], [-2.59, 7.47, 28.45], [-4.82, 7.04, 28.33], [1.44, 2.61, 41.42], [-0.68, 6.19, 41.07], [1.21, 4.92, 40.67], [-1.18, 4.37, 39.82], [0.65, 3.13, 39.4], [-1.38, 6.66, 38.76], [0.72, 5.23, 38.15], [-1.43, 4.55, 37.54], [0.9, 2.95, 37.15], [-0.89, 6.35, 36.28], [1.42, 4.77, 35.93], [-0.7, 4.08, 35.29], [1.4, 2.63, 34.65], [-0.68, 6.2, 34.01], [1.22, 4.92, 33.68], [-1.21, 4.38, 32.8], [0.69, 3.11, 32.41], [-1.4, 6.69, 31.82], [0.69, 5.22, 31.25], [-1.62, 4.64, 30.6], [1.05, 2.94, 30.16], [-0.81, 6.28, 29.32], [1.21, 4.92, 28.99], [-0.8, 3.87, 28.69], [-0.67, 8.37, 41.42], [-7.0, 6.19, 41.07], [-5.11, 4.92, 40.67], [-3.29, 10.13, 39.82], [-1.46, 8.89, 39.4], [-7.7, 6.66, 38.76], [-5.6, 5.23, 38.15], [-3.54, 10.32, 37.54], [-1.21, 8.71, 37.15], [-7.21, 6.35, 36.28], [-4.9, 4.77, 35.93], [-2.81, 9.84, 35.29], [-0.7, 8.4, 34.65], [-7.0, 6.2, 34.01], [-5.1, 4.93, 33.67], [-3.33, 10.17, 32.78], [-1.45, 8.89, 32.39], [-7.73, 6.68, 31.77], [-5.59, 5.21, 31.22], [-3.51, 10.23, 30.48], [-1.3, 8.65, 30.05], [-7.06, 6.26, 29.34], [-5.09, 4.89, 28.98], [-2.86, 9.68, 28.39], [3.54, 5.49, 41.42], [-2.79, 3.31, 41.07], [-0.9, 2.04, 40.67], [0.92, 7.25, 39.82], [2.76, 6.01, 39.4], [-3.48, 3.78, 38.76], [-1.39, 2.35, 38.15], [0.68, 7.44, 37.54], [3.0, 5.83, 37.15], [-3.0, 3.47, 36.28], [-0.68, 1.88, 35.93], [1.4, 6.96, 35.29], [3.51, 5.52, 34.65], [-2.79, 3.32, 34.01], [-0.89, 2.04, 33.65], [0.9, 7.28, 32.78], [2.78, 6.01, 32.41], [-3.53, 3.81, 31.82], [-1.38, 2.38, 31.09], [0.63, 7.5, 30.53], [3.04, 5.75, 30.17], [-3.2, 3.63, 29.29], [-0.42, 1.74, 29.01], [1.65, 7.12, 28.58]], "relaxed_positions_A": [[-6.32, 4.34, 6.58], [-2.11, 7.29, 7.01], [-4.22, 2.94, 7.52], [-6.32, 5.64, 8.02], [-4.21, 5.59, 8.28], [-2.11, 9.59, 9.11], [-2.11, 6.63, 9.77], [0.0, 8.41, 10.51], [-2.11, 8.44, 10.7], [-4.21, 5.75, 11.48], [-2.11, 10.0, 11.87], [-2.11, 7.24, 12.28], [-4.21, 10.12, 13.71], [0.0, 7.12, 14.11], [-2.11, 8.64, 14.5], [-4.21, 5.56, 15.29], [-6.32, 5.52, 15.46], [-4.21, 3.7, 16.17], [-4.21, 6.58, 16.97], [-2.11, 8.4, 17.68], [-4.21, 8.44, 17.86], [-6.32, 5.75, 18.65], [-4.21, 4.24, 19.04], [0.0, 7.24, 19.44], [-6.32, 4.36, 20.87], [-2.11, 7.12, 21.27], [-4.21, 2.88, 21.65], [-6.38, 5.56, 22.45], [-4.22, 5.55, 22.64], [-2.05, 9.5, 23.35], [-2.05, 6.55, 24.15], [-4.17, 8.16, 24.57], [-2.18, 8.38, 25.01], [0.04, 0.21, 26.11], [-2.31, 9.99, 26.06], [-2.15, 7.17, 26.69], [2.1, 4.34, 6.58], [-6.32, 7.29, 7.01], [-4.22, 8.71, 7.52], [2.11, 5.64, 8.02], [-4.21, 11.36, 8.28], [2.11, 3.82, 9.11], [-6.32, 6.63, 9.77], [-4.21, 8.41, 10.51], [-6.32, 8.44, 10.7], [-4.21, 11.52, 11.48], [2.11, 4.24, 11.87], [-6.32, 7.24, 12.28], [0.0, 4.36, 13.71], [-4.21, 7.12, 14.11], [-6.32, 8.64, 14.5], [-4.21, 11.32, 15.29], [2.11, 5.52, 15.46], [-4.21, 9.46, 16.17], [0.0, 0.81, 16.97], [-6.32, 8.4, 17.68], [0.0, 2.67, 17.86], [2.11, 5.75, 18.65], [-4.21, 10.0, 19.04], [-4.21, 7.24, 19.44], [2.11, 4.36, 20.87], [-6.32, 7.12, 21.27], [-4.22, 8.64, 21.66], [2.13, 5.55, 22.46], [-4.22, 11.27, 22.51], [2.06, 3.67, 23.31], [-6.48, 6.6, 24.14], [0.02, 2.73, 25.04], [-6.17, 8.45, 25.03], [0.02, 5.57, 25.65], [2.3, 4.38, 25.92], [-5.89, 7.28, 26.59], [-2.11, 4.34, 6.58], [-2.11, 1.53, 7.01], [-0.0, 2.94, 7.52], [-2.11, 5.64, 8.02], [0.0, 5.59, 8.28], [-2.11, 3.82, 9.11], [2.11, 6.63, 9.77], [0.0, 2.65, 10.51], [-2.11, 2.68, 10.7], [0.0, 5.75, 11.48], [-2.11, 4.24, 11.87], [-2.11, 1.48, 12.28], [-4.21, 4.36, 13.71], [0.0, 1.35, 14.11], [-2.11, 2.87, 14.5], [0.0, 5.56, 15.29], [-2.11, 5.52, 15.46], [0.0, 3.7, 16.17], [0.0, 6.58, 16.97], [-2.11, 2.64, 17.68], [0.0, 8.44, 17.86], [-2.11, 5.75, 18.65], [0.0, 4.24, 19.04], [0.0, 1.48, 19.44], [-2.11, 4.36, 20.87], [2.11, 7.12, 21.27], [0.0, 2.85, 21.67], [-2.09, 5.56, 22.43], [0.01, 5.52, 22.64], [-2.12, 3.74, 23.38], [2.19, 6.68, 24.08], [-0.07, 8.42, 24.86], [-2.14, 2.68, 25.06], [-4.28, 5.5, 25.47], [-2.14, 4.27, 26.14], [1.84, 7.2, 26.57], [-2.72, 5.5, 41.5], [-4.84, 9.08, 41.15], [-2.95, 7.81, 40.75], [-5.34, 7.26, 39.9], [-3.51, 6.02, 39.48], [-5.54, 9.55, 38.85], [-3.44, 8.12, 38.23], [-5.59, 7.44, 37.63], [-3.26, 5.84, 37.24], [-5.05, 9.24, 36.36], [-2.74, 7.66, 36.01], [-4.87, 6.97, 35.37], [-2.76, 5.52, 34.73], [-4.84, 9.1, 34.09], [-2.95, 7.81, 33.75], [-5.42, 7.31, 32.84], [-3.53, 6.05, 32.43], [-5.57, 9.6, 31.91], [-3.44, 8.17, 31.27], [-5.51, 7.47, 30.55], [-3.36, 5.98, 30.08], [-5.22, 9.37, 29.33], [-2.57, 7.48, 28.54], [-4.82, 7.11, 28.4], [1.49, 2.61, 41.5], [-0.63, 6.2, 41.15], [1.26, 4.93, 40.75], [-1.13, 4.38, 39.9], [0.7, 3.14, 39.48], [-1.32, 6.67, 38.85], [0.77, 5.24, 38.23], [-1.38, 4.56, 37.63], [0.95, 2.95, 37.24], [-0.84, 6.36, 36.36], [1.48, 4.77, 36.01], [-0.65, 4.08, 35.37], [1.45, 2.64, 34.73], [-0.63, 6.21, 34.09], [1.27, 4.94, 33.76], [-1.2, 4.42, 32.88], [0.69, 3.15, 32.5], [-1.37, 6.72, 31.9], [0.7, 5.24, 31.29], [-1.59, 4.67, 30.67], [1.04, 2.96, 30.27], [-0.8, 6.32, 29.38], [1.22, 4.91, 29.02], [-0.8, 3.91, 28.75], [-0.62, 8.38, 41.5], [-6.95, 6.2, 41.15], [-5.06, 4.93, 40.75], [-3.24, 10.14, 39.9], [-1.4, 8.9, 39.48], [-7.64, 6.67, 38.85], [-5.55, 5.24, 38.23], [-3.48, 10.33, 37.63], [-1.16, 8.72, 37.24], [-7.16, 6.36, 36.36], [-4.84, 4.77, 36.01], [-2.76, 9.85, 35.37], [-0.65, 8.41, 34.73], [-6.95, 6.21, 34.09], [-5.05, 4.94, 33.74], [-3.29, 10.19, 32.87], [-1.43, 8.92, 32.45], [-7.7, 6.7, 31.87], [-5.58, 5.23, 31.27], [-3.59, 10.33, 30.63], [-1.24, 8.68, 30.12], [-7.07, 6.28, 29.41], [-5.09, 4.91, 28.99], [-2.9, 9.68, 28.6], [3.6, 5.5, 41.5], [-2.74, 3.32, 41.15], [-0.84, 2.04, 40.75], [0.97, 7.26, 39.9], [2.81, 6.02, 39.48], [-3.43, 3.79, 38.85], [-1.33, 2.36, 38.23], [0.73, 7.44, 37.63], [3.05, 5.84, 37.24], [-2.94, 3.48, 36.36], [-0.63, 1.89, 36.01], [1.45, 6.97, 35.37], [3.56, 5.52, 34.73], [-2.73, 3.33, 34.09], [-0.84, 2.05, 33.74], [0.92, 7.31, 32.85], [2.79, 6.05, 32.48], [-3.5, 3.83, 31.91], [-1.36, 2.42, 31.19], [0.67, 7.5, 30.6], [2.98, 5.83, 30.25], [-3.18, 3.63, 29.39], [-0.42, 1.79, 29.08], [1.65, 7.14, 28.6]], "largest_force_eV_per_A": 0.039}, "run_times": ["structure search with the learned potential PET-MAD and D3 (204 atoms): 440 s on 16 vCPUs (AMD EPYC).", "r²SCAN+rVV10 potentials and edges of a bulk crystal in our DFT code (12 atoms): 6 s on 16 vCPUs (AMD EPYC).", "HSE06 band edges of a bulk crystal in our DFT code (12 atoms): 31 s on 16 vCPUs (Intel Xeon).", "r²SCAN+rVV10 relaxation of a slab in our DFT code, 7 runs (96 to 204 atoms): 40 to 1,649 s each on 16 vCPUs (Intel Xeon).", "r²SCAN+rVV10 single point of a slab in our DFT code, 3 runs (204 atoms): 409 to 446 s each on 60 vCPUs (Intel Xeon).", "r²SCAN+rVV10 single point of a slab in our DFT code, 4 runs (96 to 108 atoms): 81 to 216 s each on 16 vCPUs (AMD EPYC, Intel Xeon).", "r²SCAN+rVV10 relaxation of a slab in our DFT code (204 atoms): 3,817 s on 16 vCPUs (Intel Xeon)."]}